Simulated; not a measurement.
{"series": "Zr in place of Ta at the dislocations of Ta", "what_changes": "the dislocation", "about": "These values are gathered from the members' own records, and the series may have further members that aren't given here. A pair of members is compared in the methods that have both. The methods disagree on it if two put it in opposite orders, each by more than any stated margin, and it's otherwise too close to tell if one is within that margin. Signs are counted likewise. A percentage is null where the mean size is within the margin. Agreement between methods doesn't show that they're right.", "quantities": [{"quantity": "the binding energy at the best place found, in eV (positive for attraction)", "methods_and_checks": ["Plane-wave PAW DFT, on periodic arrays of dislocations 1 to 4 nm apart. PBEsol relaxed the structures, or RPBE those of Fe, Co and Ni, and the other methods are single points. This kind of calculation narrowly missed its check against measurements. r²SCAN gave 9 of 13 bindings within a factor of 1.5 (median error 18%), while H in Al, N in Fe, O in Ta and Ag in Al were 36 to 70% too weak. Differences between like cases had 13 of 16 signs right, but a median error of 53%, where 50% was allowed. That covers only the hosts Al, Fe, Ni, Cu, Ag, Ta and W."], "members": [{"member": "1/2⟨111⟩ 71° mixed dislocation", "PBEsol": 0.55, "r²SCAN": 0.57, "RPBE": 0.52}, {"member": "1/2⟨111⟩ edge dislocation", "PBEsol": 0.62, "r²SCAN": 0.64, "RPBE": 0.59}, {"member": "1/2⟨111⟩ screw dislocation", "PBEsol": 0.24, "r²SCAN": 0.23, "RPBE": 0.2}, {"member": "⟨100⟩ edge dislocation", "PBEsol": 1.23, "r²SCAN": 1.32, "RPBE": 1.19}], "agreement": {"margin": 0.03, "all methods": {"on_each_member's_sign": {"agree": 4, "disagree": 0}, "on_each_pair's_order": {"agree": 6, "disagree": 0}}, "r²SCAN against PBEsol": {"on_each_member's_sign": {"agree": 4, "disagree": 0}, "on_each_pair's_order": {"agree": 6, "disagree": 0}, "mean_difference": 0.03, "mean_absolute_difference_as_percent_of_the_mean_size": 5.3, "mean_absolute_difference_in_changes_between_members_as_percent_of_their_mean_size": 9.9}, "RPBE against PBEsol": {"on_each_member's_sign": {"agree": 4, "disagree": 0}, "on_each_pair's_order": {"agree": 6, "disagree": 0}, "mean_difference": -0.035, "mean_absolute_difference_as_percent_of_the_mean_size": 5.3, "mean_absolute_difference_in_changes_between_members_as_percent_of_their_mean_size": 1.3}}}]}